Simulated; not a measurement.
{"capacitor": "A film of polar (Pca2₁) Hf₀.₅Zr₀.₅O₂ (001), 8 cation planes thick, at the polar bulk's lattice, between Co-ended CoSi₂(001) electrodes, polarised upwards, with one O vacancy in the outermost layer at the bottom face", "model": "It's a periodic stack at 0 K, which starts as one domain with abrupt, coherent interfaces, though the search may move their outermost anions. One slab of the electrode joins the film's top to the next image's bottom, which shorts the capacitor. The cell's area is 52.8 Å², each plane has 4 of the film's cations, and the electrodes are strained onto it. The alloy is one ordered arrangement, with the same composition in every layer, so its gap can differ from a random alloy's. Unless a change is named, the film starts stoichiometric, with each face ending in half of a plane of O, one for each outermost cation. Polarisation is counted from the cubic fluorite's, with every O kept between its two planes of cations.", "method": "Plane-wave PAW DFT in VASP 6.6.1 at 520 eV, with 4 irreducible k-points, Gaussian smearing of 0.15 eV and no spin. For each face the learned potential PET-MAD proposed structures, from a basin-hopping search of the registry and the outermost atoms' places, at one orientation of the electrode. Where it found several low ones, they were ranked by three DFT steps each, in a film of 6 cation planes whose middle was held as in the bulk. The whole stack's atoms and its third cell vector were then relaxed in r²SCAN+rVV10, with PET-MAD proposing the steps. Every other method is a single point on that structure. In that relaxed stack PET-MAD tried 12 anions to take. After three DFT steps its best starts had 0.00 eV, 0.00 eV (from the unrelaxed site) and 0.00 eV over the one that was relaxed in r²SCAN+rVV10, as a neutral cell. The defect repeats every 53 Å² (1.9×10¹⁴ cm⁻²), with its nearest image 7.3 Å away. A defect can trade electrons with the electrodes, and a charged one is then a sheet of charge, which can cost more than a dilute one would. The O goes to O₂ at 0 K, with no zero-point energy or correction of the molecule's binding. Where atoms took each other's sites, the defect is given where it ended. The emptied site is carried with the cation planes beside it. The bands' shifts are those of the electrostatic potential at the cations. A barrier is the distance from the Fermi level to the film's band edge, extrapolated to its outermost cations along the straight line of the electrostatic potential at its middle's atoms, whose slope is the field. In a polar (001) fluorite that line is fitted with a tail from each face, which falls to 31% a plane, so its field is the one that the middle would have without the faces' distortions. r²SCAN+rVV10's edges are those of a crystal that repeats the film's middle, on a Γ-centred mesh and without spin–orbit coupling. A layer's offset is null where it lacks a fifth or more of the bulk's anions. The outermost layer has the O on both sides of the outermost cations.", "known_errors": "These energies have no measured values to be checked against. Faces of nearly the same energy can have very different barriers, and the search can miss a lower one. Between HfO₂, Hf₀.₅Zr₀.₅O₂ and ZrO₂ on one electrode, beyond the usual shift between those films, 30% of the barriers differed by over 0.25 eV (14% of their mean), and the worst by 2.5 eV, which can reverse the change on switching. So such a difference may come from the face that was found, and not from the film or electrode.", "numerical_checks": "The relaxation took 5 DFT points, and left a largest force of 0.018 eV/Å. A single point with spin ended with no moment over 0.05 µB.", "doubts": ["The electrode is strained by up to 5.1%."], "the_film's_bulk": {"lattice": "stress-free", "atoms_in_its_cell": 12, "that_cell's_r²SCAN+rVV10_edges_A": [5.245, 5.035, 5.057], "angles_deg": [90.0, 90.0, 90.0], "gaps_eV": {"r²SCAN+rVV10": 4.59, "PBEsol": 4.03, "LDA": 3.97, "RPBE": 4.14, "TASK": 5.33, "HSE06": 5.75}, "the_polar_phase's_r²SCAN+rVV10_polarisation_across_the_film_uC_per_cm2": 54.7, "its_PBEsol_optical_permittivity": 5.22}, "the_electrodes": {"crystal": "fluorite-type CoSi₂", "face": "Co-ended CoSi₂(001)", "r²SCAN+rVV10_bulk_a_b_c_A": [5.307, 5.307, 5.307], "principal_strains_to_fit_the_film_percent": [-1.2, -5.1], "atomic_planes": 7, "atoms_in_its_first_plane": {"Co": 4}}, "energy_to_make_it_eV": {"r²SCAN+rVV10": 4.49, "PBEsol": 4.0, "LDA": 4.35, "RPBE": 3.84, "the_methods_agree_in_sign": "yes", "PBEsol_on_a_finer_k-mesh": 4.01}, "without_the_defect": {"outcome": "It stays polar, with 126% of the bulk's polarisation across its middle.", "r²SCAN+rVV10_barriers_at_the_bottom_and_top_eV": {"for_electrons": [1.48, 3.01], "for_holes": [3.15, 1.62]}, "r²SCAN+rVV10_upward_field_MV_per_cm": 8.8}, "r²SCAN+rVV10_surroundings": {"the_emptied_site": {"height_above_the_bottom_cation_plane_A": -1.27, "its_nearest_atoms_before_A": "Co 2.02; Co 2.03; Zr 2.11; Hf 2.15; O 2.53; O 2.62; O 2.63; Si 2.68", "and_after_A": "Co 1.86; Co 1.89; Zr 2.14; Hf 2.21; Si 2.36; O 2.40; O 2.54; O 2.60"}, "electrons_that_the_electrode's_own_atoms_gain_at_the_bottom_and_top_by_Bader": [0.83, 0.07], "cation_planes_from_the_bottom": {"height_A": [0.0, 2.51, 5.04, 7.55, 10.07, 12.57, 15.04, 17.39], "cations'_offset_above_their_layer's_anions_A": [null, 0.36, 0.36, 0.37, 0.37, 0.38, 0.4, null], "that_offset_in_the_bulk_A": [0.29, 0.29, 0.29, 0.29, 0.29, 0.29, 0.29, 0.29], "states_at_the_Fermi_level_per_eV_and_cation": [0.059, 0.0038, 0.00038, 2.8e-05, 3.4e-05, 0.00047, 0.0071, 0.12], "cations'_mean_Bader_charge_e": [2.53, 2.66, 2.67, 2.67, 2.67, 2.67, 2.67, 2.4], "that_offset_without_the_defect_A": [null, 0.35, 0.36, 0.36, 0.36, 0.37, 0.4, null], "the_defect's_shift_of_the_bands_against_the_Fermi_level_eV": [-0.16, -0.13, -0.13, -0.09, -0.07, -0.04, -0.01, 0.0]}}, "r²SCAN+rVV10_structure": {"formula": "O63Zr16Hf16Co16Si24", "cell_A": [[5.247, 5.035, 0.0], [-5.244, 5.035, 0.0], [2.68, 2.456, 29.657]], "only_these_atoms_are_printed": "those within 4.5 Å of the defect", "the_emptied_site_x_y_z_A": [-1.51, 3.79, -1.27], "atoms_x_y_z_A": "Co 2.49 7.57 -4.99; Co -0.23 5.12 -4.99; Si 1.09 3.81 -3.80; Si 1.19 8.88 -3.78; Si -1.50 3.83 -3.64; Si 1.13 6.35 -3.54; Si 3.74 6.35 -3.43; Si -1.48 6.33 -3.43; Si 1.13 1.32 -3.34; Co -0.16 7.80 -2.32; Co 2.40 4.89 -2.32; Co -0.26 2.75 -2.19; Co -2.75 4.90 -2.16; O 1.04 3.87 -1.22; O 1.14 8.86 -1.21; Zr 2.45 7.68 -0.02; Zr 2.43 2.70 -0.02; Hf -0.15 4.98 0.01; Hf 5.07 4.89 0.03; O -1.96 5.95 0.47; O 3.31 5.94 0.59; O 0.68 1.62 0.61; O 0.70 6.68 0.61; O -1.25 3.58 1.11; O -3.89 4.00 1.25; O 1.35 4.03 1.25; Hf 0.16 2.63 2.48; Zr -2.47 5.00 2.50"}, "run_times": ["r²SCAN+rVV10 relaxation of the film's bulk crystal in VASP (12 atoms): 974 s on 32 vCPUs (AMD EPYC).", "r²SCAN+rVV10, PBEsol, LDA, RPBE, TASK band edges of the film's bulk crystal in VASP (12 atoms): 110 s on 32 vCPUs (AMD EPYC).", "HSE06 band edges of the film's bulk crystal in VASP (12 atoms): 2,856 s on 32 vCPUs (AMD EPYC).", "r²SCAN+rVV10 Berry phases and PBEsol optical permittivity of the film's bulk crystal in VASP (12 atoms): 1,084 s on 32 vCPUs (AMD EPYC).", "r²SCAN+rVV10 relaxation of an electrode's bulk crystal in VASP (12 atoms): 708 s on 16 vCPUs (AMD EPYC).", "r²SCAN+rVV10 relaxation and single points of a molecule in VASP (2 atoms): 313 s on 16 vCPUs (AMD EPYC).", "search for an interface's structure with the learned potential PET-MAD, 2 runs (88 atoms): 374 to 718 s each on 32 vCPUs (AMD EPYC, Intel Xeon).", "first relaxation of a capacitor with the learned potential PET-MAD, 5 runs (112 to 136 atoms): 13 to 20 s each on 8 vCPUs (AMD EPYC, Intel Xeon).", "r²SCAN+rVV10 relaxation of a capacitor in VASP, with steps from PET-MAD, 9 runs (112 to 136 atoms): 1,657 to 4,081 s each on 32 vCPUs (AMD EPYC, Intel Xeon).", "search for a defect's site with the learned potential PET-MAD, 2 runs (136 atoms): 57 to 63 s each on 32 vCPUs (AMD EPYC, Intel Xeon).", "r²SCAN+rVV10 single point of a capacitor in VASP, with Bader charges by critic2, 2 runs (135 to 136 atoms): 1,648 to 1,709 s each on 32 vCPUs (AMD EPYC).", "PBEsol, LDA, RPBE single points of a capacitor in VASP, 2 runs (135 to 136 atoms): 1,025 to 1,293 s each on 32 vCPUs (AMD EPYC).", "PBEsol single point of a capacitor in VASP, 2 runs (135 to 136 atoms): 839 to 964 s each on 32 vCPUs (AMD EPYC, Intel Xeon).", "r²SCAN+rVV10 single point of a capacitor with spin in VASP, 2 runs (135 to 136 atoms): 2,488 to 3,156 s each on 32 vCPUs (AMD EPYC).", "single points of a capacitor in VASP, with no result: 1,564 s on 32 vCPUs (AMD EPYC).", "r²SCAN+rVV10 band edges and Berry phase of a crystal that repeats the film's middle in VASP (12 atoms): 91 s on 32 vCPUs (AMD EPYC)."]}